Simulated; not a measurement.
{"material": "Fm-3m CaS(100) on I4₁/a SrWO₄(001)", "family": "junctions of semiconductors and insulators", "design": {"substrate": "SrWO4", "film": "CaS", "fit": 1}, "method": "One abrupt interface between two stoichiometric slabs in vacuum, at 0 K, with the film strained to the substrate. Indices are on the axes of each space group's standard setting. Each crystal was relaxed beforehand in r²SCAN+rVV10 in VASP. The learned potential PET-MAD ranked its faces and endings, and with D3 chose the arrangement, and but for magnetic metals and some other magnets set the film's thinning and inner displacements and each slab's far face, which DFT holds as they are. r²SCAN+rVV10 in our DFT code (PAW, 480 eV, dipole correction) relaxed up to 6 Å on each side of the interface, and the same atoms of each slab alone, for up to three pairs of endings. The values are those of the pair with the highest work of separation less the cost of its two cuts, which is the potential's less what the bare slabs gain in DFT. Band edges are those of the unstrained bulk crystals in HSE06, plus any spin–orbit shift from r²SCAN in VASP, lined up by the atoms' potentials in each slab's middle, and followed to the interface along any field there.", "check_against_measurements": {"summary": "The valence offsets were compared with published measurements on 103 pairs, whatever face was measured, and the conduction offsets on 40, many of them derived from measured gaps. They were 0.91 and 0.93 eV off (root mean square). Half of the valence offsets were within 0.38 eV, but 19 missed by over 1 eV, and the worst by 3.9 eV. Sorted afterwards, those with a face that is said to be made neutral by a partly filled plane, or with a warning of a field, did no better than predicting no change, and those with a gap of over 6 eV were about 1.2 eV off. The work and the dipole are unchecked. About a fifth of the library was added after this comparison: most of its magnets, ordered alloys and semimetals, every crystal of over 24 atoms, and those with Pr, Nd or a noble gas.", "properties": {"valence offset": {"bar": "missed, with a mean error in a change of 0.92 eV, against a bar of 0.35 and 1.76 for predicting no change", "least_change_taken_as_resolved": "0.95 eV"}, "conduction offset": {"bar": "missed, with a mean error in a change of 0.70 eV, against a bar of 0.35 and 1.42 for predicting no change", "least_change_taken_as_resolved": "0.95 eV"}}}, "known_limit": "Our DFT code often warns that a k-mesh, which is shifted off Γ, lacks the crystal's symmetry. For 107 bulk crystals with that warning, the HSE06 gaps were within 0.1 eV of VASP's. Its effect on the slabs is untested.", "warnings": ["Nothing tests how far the two crystals would react in time, or whether this interface could be grown. Other faces, endings or oxygen contents can give very different values."], "substrate": {"formula": "SrWO4", "space_group": "I4_1/a", "lattice_lengths_A": [5.406, 5.406, 11.843], "face": "(001)", "cells_in_the_ending": 1, "outer_planes_before_relaxing": "O₂, SrW at 1.0 Å, O₂ at 2.0 Å, O₂ at 3.0 Å", "on_the_relaxed_bare_face": "each element's outermost atom lies at a depth of 0.0 Å for O, 0.9 Å for Sr and 1.0 Å for W", "hse06_gap_eV": 5.95, "r2scan_rvv10_gap_without_spin_orbit_coupling_eV": 4.91, "spin_orbit_coupling_included": true, "bare_ionisation_energy_eV": 8.27, "bare_electron_affinity_eV": 2.32}, "film": {"formula": "CaS", "space_group": "Fm-3m", "lattice_lengths_A": [5.684, 5.684, 5.684], "face": "(100)", "cells_in_the_ending": 1, "outer_planes_before_relaxing": "CaS, CaS at 2.8 Å", "on_the_relaxed_bare_face": "each element's outermost atom lies at a depth of 0.0 Å for S and 0.1 Å for Ca", "note": "The lattice lengths are the unstrained crystal's, and the bare levels the strained film's.", "hse06_gap_eV": 3.4, "r2scan_rvv10_gap_without_spin_orbit_coupling_eV": 2.75, "spin_orbit_coupling_included": false, "bare_ionisation_energy_eV": 5.24, "bare_electron_affinity_eV": 1.84}, "fit": "2 cells of CaS(100) on 1 of SrWO₄(001), with [010] along [100], in 29.2 Å² and 70 atoms; the film is strained by −4.9% and −4.9% in the plane and +1.5% along its normal", "values": {"valence_offset_eV": 3.09, "conduction_offset_eV": 0.53, "work_of_separation_J_per_m2": 0.88, "shortest_distance_across_A": 2.38, "interface_dipole_eV": 0.05, "alignment": "staggered (type II), with the lower conduction edge in SrWO₄ and the higher valence edge in CaS"}, "standard_errors": {}, "definitions": {"valence_offset_eV": "The film's valence edge less the substrate's.", "conduction_offset_eV": "The film's conduction edge less the substrate's.", "work_of_separation_J_per_m2": "The energy to part the interface into two relaxed slabs, with the film still strained.", "shortest_distance_across_A": "The shortest distance between an atom of the substrate and one of the film.", "interface_dipole_eV": "How far joining raises the film's levels against the substrate's, from where a common vacuum level puts them."}, "search": ["the learned potential PET-MAD, with D3's dispersion, relaxed 32 placings, and has a work of separation of 0.93 J/m² for this one", "SrWO₄ ends, before relaxing and in one cell of its face, in O₂, SrW at 1.0 Å, O₂ at 2.0 Å, O₂ at 3.0 Å", "CaS ends, before relaxing and in one cell of its face, in CaS, CaS at 2.8 Å"], "other_endings": [], "bonding": "shortest distance across 2.38 Å (Ca–O, the film's atom first); contacts within 1.17 times their covalent radii and 0.7 Å of both atoms' shortest: Ca–O 6.8 per nm² at 2.38 Å", "structure": {"cell_A": [[5.406, 0.0, 0.0], [0.0, 5.406, 0.0], [0.0, 0.0, 53.76]], "symbols": "O O Sr W O O O O Sr W O O O O Sr W O O O O Sr W O O O O Sr W O O O O Sr W O O O O Sr W O O Ca S Ca S Ca S Ca S Ca S Ca S Ca S Ca S Ca S Ca S Ca S Ca S Ca S Ca S", "substrate_atoms": 42, "positions_from_the_learned_potential_A": [[0.85, 4.23, 7.25], [4.55, 1.18, 7.26], [2.7, 2.7, 8.21], [5.4, 0.0, 8.25], [4.11, 4.53, 9.17], [1.29, 0.87, 9.17], [1.27, 3.52, 10.16], [4.13, 1.89, 10.16], [2.7, 0.0, 11.13], [5.4, 2.7, 11.12], [4.63, 3.96, 12.12], [0.78, 1.45, 12.12], [3.48, 1.43, 13.12], [1.93, 3.98, 13.12], [0.0, 0.0, 14.11], [2.7, 2.7, 14.11], [1.43, 1.93, 15.1], [3.98, 3.48, 15.1], [3.98, 0.78, 16.08], [1.43, 4.63, 16.08], [0.0, 2.7, 17.07], [2.7, 0.0, 17.07], [1.93, 1.27, 18.06], [3.48, 4.13, 18.06], [0.78, 4.13, 19.04], [4.63, 1.27, 19.04], [2.7, 2.7, 20.03], [0.0, 0.0, 20.03], [4.13, 4.63, 21.02], [1.27, 0.78, 21.02], [1.26, 3.48, 22.06], [4.15, 1.93, 22.05], [2.7, 0.0, 22.97], [5.4, 2.7, 23.04], [4.6, 3.98, 24.01], [0.81, 1.44, 24.02], [3.58, 1.45, 24.95], [1.84, 3.97, 24.99], [5.4, 0.0, 25.98], [2.71, 2.7, 25.89], [1.55, 1.78, 26.87], [3.91, 3.57, 26.87], [1.4, 1.3, 46.41], [1.4, 4.0, 46.51], [1.4, 4.0, 43.6], [1.4, 1.3, 43.57], [1.4, 1.3, 40.71], [1.4, 4.0, 40.71], [1.4, 4.0, 37.82], [1.4, 1.3, 37.82], [1.4, 1.3, 34.94], [1.4, 4.0, 34.94], [1.39, 4.02, 32.03], [1.41, 1.32, 32.09], [1.44, 1.37, 29.22], [1.35, 4.09, 29.16], [4.11, 4.0, 46.41], [4.11, 1.3, 46.51], [4.1, 1.3, 43.6], [4.1, 4.0, 43.57], [4.1, 4.0, 40.71], [4.1, 1.3, 40.71], [4.1, 1.3, 37.82], [4.1, 4.0, 37.82], [4.1, 4.0, 34.94], [4.1, 1.3, 34.94], [4.11, 1.27, 32.02], [4.09, 3.98, 32.09], [4.06, 3.92, 29.22], [4.15, 1.2, 29.13]], "relaxed_positions_A": [[0.85, 4.23, 7.25], [4.55, 1.18, 7.26], [2.7, 2.7, 8.21], [5.4, 0.0, 8.25], [4.11, 4.53, 9.17], [1.29, 0.87, 9.17], [1.27, 3.52, 10.16], [4.13, 1.89, 10.16], [2.7, 0.0, 11.13], [5.4, 2.7, 11.12], [4.63, 3.96, 12.12], [0.78, 1.45, 12.12], [3.48, 1.43, 13.12], [1.93, 3.98, 13.12], [0.0, 0.0, 14.11], [2.7, 2.7, 14.11], [1.43, 1.93, 15.1], [3.98, 3.48, 15.1], [3.98, 0.78, 16.08], [1.43, 4.63, 16.08], [0.0, 2.7, 17.07], [2.7, 0.0, 17.07], [1.93, 1.27, 18.06], [3.48, 4.13, 18.06], [0.78, 4.13, 19.04], [4.63, 1.27, 19.04], [2.7, 2.7, 20.03], [0.0, 0.0, 20.03], [4.13, 4.63, 21.02], [1.27, 0.78, 21.02], [1.25, 3.48, 22.02], [4.16, 1.92, 22.02], [2.7, -0.0, 22.98], [5.41, 2.7, 23.03], [4.59, 3.98, 23.99], [0.83, 1.43, 23.99], [3.6, 1.46, 24.89], [1.82, 3.95, 24.93], [5.41, 0.0, 25.98], [2.72, 2.7, 25.85], [1.57, 1.77, 26.83], [3.89, 3.6, 26.83], [1.4, 1.31, 46.36], [1.4, 4.01, 46.45], [1.4, 4.01, 43.55], [1.4, 1.31, 43.52], [1.4, 1.31, 40.66], [1.4, 4.01, 40.66], [1.4, 4.01, 37.77], [1.4, 1.31, 37.77], [1.4, 1.31, 34.88], [1.4, 4.01, 34.88], [1.39, 4.03, 31.99], [1.41, 1.33, 32.02], [1.44, 1.38, 29.17], [1.35, 4.1, 29.07], [4.11, 4.01, 46.36], [4.11, 1.31, 46.45], [4.11, 1.31, 43.55], [4.11, 4.01, 43.52], [4.1, 4.01, 40.66], [4.1, 1.31, 40.66], [4.1, 1.31, 37.77], [4.1, 4.01, 37.77], [4.1, 4.01, 34.88], [4.1, 1.31, 34.88], [4.11, 1.29, 31.98], [4.09, 3.99, 32.02], [4.06, 3.94, 29.17], [4.15, 1.22, 29.04]], "largest_force_eV_per_A": 0.056}, "notes_on_the_results": {"warnings": ["In the slab of CaS, the elements' potentials have shifted from the bulk's by amounts that differ by 0.42 eV, and their mean places its edges."]}, "run_times": ["structure search with the learned potential PET-MAD and D3 (70 atoms): 138 s on 16 vCPUs (AMD EPYC).", "r²SCAN+rVV10 potentials and edges of a bulk crystal in our DFT code, 2 runs (2 to 12 atoms): 4 to 6 s each on 16 vCPUs (AMD EPYC).", "HSE06 band edges of a bulk crystal in our DFT code, 2 runs (2 to 12 atoms): 10 to 15 s each on 16 vCPUs (Intel Xeon).", "r²SCAN+rVV10 relaxation of a slab in our DFT code, 3 runs (28 to 70 atoms): 38 to 204 s each on 16 vCPUs (AMD EPYC, Intel Xeon).", "r²SCAN+rVV10 single point of a slab in our DFT code, 3 runs (28 to 70 atoms): 28 to 85 s each on 16 vCPUs (Intel Xeon)."]}